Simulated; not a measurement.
{"formula": "Mg2NbRh3", "space_group": "P-3m1", "property": "orbital make-up of the electronic states", "method": {"name": "r²SCAN, with Löwdin's projections of the states", "program": "our DFT code", "known_error": "In our tests on 61 crystals, our DFT code and VASP agreed within 0.05 eV on a centre and 1 point on a share nine times in ten, but another choice of orbitals often changes a share by 10 to 60% of itself, and typically moves a centre by 0.1 eV, or by 0.3 for an early metal's d and 0.7 for a metal's p."}, "notes": ["Our DFT code projects the states on free atoms' orbitals, made orthogonal by Löwdin's method, and our own script averages over energy, so counts and shares are approximate.", "A shell's centre is the mean energy of the middle 80% of its filled states, over all its element's atoms, and its marks are the means around their 10% and 90% points. Its count includes its share of the bonds, so a formally empty shell has one too.", "Energies are from the Fermi level, and states are counted down to −12 eV, or −17 for Nb 4d. A shell may have gaps between its marks, so its centre is a mean and needn't be a level. Weight in a distant band can pull a mark far out, and the centre too.", "Densities of states are of both spins, and are converged to about 5%, except beside narrow peaks and in dips. Those at the Fermi level are averaged over about 0.1 eV, so beside a steep edge they take in its tail.", "The rest of the states lies in shells that aren't named, such as most elements' outer s, or in no orbital, as between the atoms. Most metals' empty p shells aren't projected on, so their neighbours' counts and shares take in part of that weight."], "values": {"filled_shells": {"Nb 4d": {"electrons_per_atom": 4.1, "centre_eV": -3.39, "lower_mark_eV": -5.0, "upper_mark_eV": -0.8}, "Rh 4d": {"electrons_per_atom": 8.5, "centre_eV": -2.96, "lower_mark_eV": -4.6, "upper_mark_eV": -1.5}}, "states_at_the_fermi_level_per_eV_per_atom": 0.19, "mean_states_per_eV_per_atom_in_ranges_from_the_fermi_level": {"−1.5 to 0 eV": 0.44, "−0.3 to 0 eV": 0.23, "0 to 0.3 eV": 0.27, "0 to 1.5 eV": 0.7}, "shares_at_the_fermi_level_percent": {"Rh 4d": 41, "Nb 4d": 32, "the rest": 28}, "states_at_the_fermi_level_per_eV_per_atom_of_its_element": {"Nb 4d": 0.37, "Rh 4d": 0.16}}, "structure": {"cell": {"a": 4.4, "c": 5.39}, "sites": [["Mg", "2d", "1/3", "2/3", 0.3465], ["Nb", "1a", 0, 0, 0], ["Rh", "1b", 0, 0, 0.5], ["Rh", "2d", "1/3", "2/3", 0.8468]], "relaxed_in": "r²SCAN", "starting_structure": "a guess, made by putting other elements into another crystal's structure, and relaxing or resizing it with learned potentials"}, "ground_state": {"method": "r²SCAN", "program": "our DFT code", "energy_above_hull_meV_per_atom": 0, "magnetic_order": "none"}, "notes_on_the_results": {"notes": ["Within 1.5 eV of the Fermi level the density of states, per eV and atom and averaged over about 0.1 eV, is highest (1.10) at +1.45 eV. Within 1.5 eV of the Fermi level it is lowest (0.17) at −0.05 eV."]}, "run_times": {"this_property": ["Our DFT code, r²SCAN single point with density of states (6 atoms, 567 k-points, 3,468-point k-mesh for the density of states): 28 s on 4 vCPUs (AMD EPYC)."]}}